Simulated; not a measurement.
{"series": "The ideal strength of wurtzite GaN in tension along [0 0 0 1], by its share of In on Ga sites", "what_changes": "the guest's share, in an ordered cell", "about": "These values are gathered from the members' own records, and the series may have further members that aren't given here. A pair of members is compared in the methods that have both. The methods disagree on it if two put it in opposite orders, each by more than any stated margin, and it's otherwise too close to tell if one is within that margin. Signs are counted likewise. A percentage is null where the mean size is within the margin. Agreement between methods doesn't show that they're right.", "quantities": [{"quantity": "the peak stress, in GPa", "methods_and_checks": ["The ideal strength is the first peak of the true stress against the engineering strain, along a path that keeps the cell's periodicity and the symmetry that the load leaves. It is an upper bound for a crystal with no defects, and real ones usually fail far below it. But where a guest's first peak comes at under 65% of the strain of the pure host's, its path is followed on, and a clearly higher peak is given in its place, unless the cell keeps a strain of over 5% along the load, or a change in energy of over 0.2 eV, once it's unloaded from there. Each functional followed its own path in VASP 6.6.1 (a patched build), but any value of HSE06's is an estimate from a single point. Earlier instabilities were tested only in the pure host. Values of this sort haven't been checked against measurements."], "members": [{"member": "1 of 6 Ga sites", "r2SCAN": 30.8, "PBEsol": 30.3, "RPBE": 23.4, "HSE06": 31.5}, {"member": "1 of 4 Ga sites", "r2SCAN": 32.0, "PBEsol": 31.1, "RPBE": 24.2, "HSE06": 33.0}, {"member": "1 of 2 Ga sites", "r2SCAN": 29.9, "PBEsol": 29.2, "RPBE": 22.5, "HSE06": 30.7}], "agreement": {"margin": 0.2, "all methods": {"on_each_member's_sign": {"agree": 3, "disagree": 0}, "on_each_pair's_order": {"agree": 3, "disagree": 0}}, "PBEsol against r2SCAN": {"on_each_member's_sign": {"agree": 3, "disagree": 0}, "on_each_pair's_order": {"agree": 3, "disagree": 0}, "mean_difference": -0.7, "mean_absolute_difference_as_percent_of_the_mean_size": 2.3, "mean_absolute_difference_in_changes_between_members_as_percent_of_their_mean_size": 19.0}, "RPBE against r2SCAN": {"on_each_member's_sign": {"agree": 3, "disagree": 0}, "on_each_pair's_order": {"agree": 3, "disagree": 0}, "mean_difference": -7.53, "mean_absolute_difference_as_percent_of_the_mean_size": 24.4, "mean_absolute_difference_in_changes_between_members_as_percent_of_their_mean_size": 19.0}, "HSE06 against r2SCAN": {"on_each_member's_sign": {"agree": 3, "disagree": 0}, "on_each_pair's_order": {"agree": 3, "disagree": 0}, "mean_difference": 0.833, "mean_absolute_difference_as_percent_of_the_mean_size": 2.7, "mean_absolute_difference_in_changes_between_members_as_percent_of_their_mean_size": 14.3}}}, {"quantity": "the peak stress's change from the pure host's, in per cent", "methods_and_checks": ["The ideal strength is the first peak of the true stress against the engineering strain, along a path that keeps the cell's periodicity and the symmetry that the load leaves. It is an upper bound for a crystal with no defects, and real ones usually fail far below it. But where a guest's first peak comes at under 65% of the strain of the pure host's, its path is followed on, and a clearly higher peak is given in its place, unless the cell keeps a strain of over 5% along the load, or a change in energy of over 0.2 eV, once it's unloaded from there. Each functional followed its own path in VASP 6.6.1 (a patched build), but any value of HSE06's is an estimate from a single point. Earlier instabilities were tested only in the pure host. Values of this sort haven't been checked against measurements."], "members": [{"member": "1 of 6 Ga sites", "r2SCAN": -11.0, "PBEsol": -9.8, "RPBE": -10.6}, {"member": "1 of 4 Ga sites", "r2SCAN": -7.5, "PBEsol": -7.3, "RPBE": -7.4}, {"member": "1 of 2 Ga sites", "r2SCAN": -13.5, "PBEsol": -13.1, "RPBE": -13.7}], "agreement": {"margin": 2.0, "all methods": {"on_each_member's_sign": {"agree": 3, "disagree": 0}, "on_each_pair's_order": {"agree": 3, "disagree": 0}}, "PBEsol against r2SCAN": {"on_each_member's_sign": {"agree": 3, "disagree": 0}, "on_each_pair's_order": {"agree": 3, "disagree": 0}, "mean_difference": 0.6, "mean_absolute_difference_as_percent_of_the_mean_size": 5.6, "mean_absolute_difference_in_changes_between_members_as_percent_of_their_mean_size": 16.7}, "RPBE against r2SCAN": {"on_each_member's_sign": {"agree": 3, "disagree": 0}, "on_each_pair's_order": {"agree": 3, "disagree": 0}, "mean_difference": 0.1, "mean_absolute_difference_as_percent_of_the_mean_size": 2.2, "mean_absolute_difference_in_changes_between_members_as_percent_of_their_mean_size": 10.0}}}]}